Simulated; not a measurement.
{"series": "Ordered monolayers: R = butyl; bare Cu(100); 4.51 molecules per nm²", "what_changes": "the head", "about": "These values are gathered from the members' own records, and the series may have further members that aren't given here. A pair of members is compared in the methods that have both. The methods disagree on it if two put it in opposite orders, each by more than any stated margin, and it's otherwise too close to tell if one is within that margin. Signs are counted likewise. A percentage is null where the mean size is within the margin. Agreement between methods doesn't show that they're right.", "quantities": [{"quantity": "the energy of the equation, per molecule, in eV", "methods_and_checks": ["Plane-wave PAW DFT in VASP 6.6.1, at 0 K with no vibrations. rev-vdW-DF2 relaxed the structures, and r²SCAN+rVV10, optB88-vdW and BEEF-vdW are single points on those. These calculations missed our marks against measured monolayers, as their changes of work function are off by 69 to 87%, mostly too negative, and their energies are unchecked. A second, harder search of 55 random layers found a packing over 0.1 eV lower for 3 of them, by up to 0.3 eV (16%). It moved their changes of work function, which depend strongly on the packing, by about 0.14 eV (12%) on average, and by up to 1.6 eV."], "members": [{"member": "R–COOH → RCOO* + ½ H₂", "rev-vdW-DF2": -1.18, "r²SCAN+rVV10": -1.46, "optB88-vdW": -1.43, "BEEF-vdW": -0.85}, {"member": "R–C≡CH → RCC* + ½ H₂", "rev-vdW-DF2": -1.32, "r²SCAN+rVV10": -1.65, "optB88-vdW": -1.34, "BEEF-vdW": -0.76}, {"member": "R–NH₂ → RNH₂*", "note": "Not every molecule has a bond to the face, going by distances.", "rev-vdW-DF2": -0.93, "r²SCAN+rVV10": -1.02, "optB88-vdW": -1.09, "BEEF-vdW": -0.68}, {"member": "R–OH → RO* + ½ H₂", "rev-vdW-DF2": -0.7, "r²SCAN+rVV10": -0.9, "optB88-vdW": -0.89, "BEEF-vdW": -0.37}, {"member": "R–PO(OH)₂ → RPO₃* + H₂", "note": "This layer is overcrowded: in rev-vdW-DF2 that of 3.94 per nm², at -1.54 eV a molecule, is lower even per area.", "rev-vdW-DF2": -1.23, "r²SCAN+rVV10": -1.67, "optB88-vdW": -1.51, "BEEF-vdW": -0.71}, {"member": "R–PO(OH)₂ → RPO₃H* + ½ H₂", "rev-vdW-DF2": -1.98, "r²SCAN+rVV10": -2.32, "optB88-vdW": -2.25, "BEEF-vdW": -1.47}, {"member": "R–SH → RS* + ½ H₂", "rev-vdW-DF2": -1.69, "r²SCAN+rVV10": -1.96, "optB88-vdW": -1.8, "BEEF-vdW": -1.29}, {"member": "R–SO₃H → RSO₃* + ½ H₂", "rev-vdW-DF2": -1.61, "r²SCAN+rVV10": -1.98, "optB88-vdW": -1.89, "BEEF-vdW": -1.23}], "agreement": {"margin": 0.1, "all methods": {"on_each_member's_sign": {"agree": 8, "disagree": 0}, "on_each_pair's_order": {"agree": 22, "disagree": 1, "too_close_to_tell": 5}}, "r²SCAN+rVV10 against rev-vdW-DF2": {"on_each_member's_sign": {"agree": 8, "disagree": 0}, "on_each_pair's_order": {"agree": 25, "disagree": 0, "too_close_to_tell": 3}, "mean_difference": -0.29, "mean_absolute_difference_as_percent_of_the_mean_size": 21.8, "mean_absolute_difference_in_changes_between_members_as_percent_of_their_mean_size": 25.2}, "optB88-vdW against rev-vdW-DF2": {"on_each_member's_sign": {"agree": 8, "disagree": 0}, "on_each_pair's_order": {"agree": 24, "disagree": 0, "too_close_to_tell": 4}, "mean_difference": -0.195, "mean_absolute_difference_as_percent_of_the_mean_size": 14.7, "mean_absolute_difference_in_changes_between_members_as_percent_of_their_mean_size": 21.6}, "BEEF-vdW against rev-vdW-DF2": {"on_each_member's_sign": {"agree": 8, "disagree": 0}, "on_each_pair's_order": {"agree": 22, "disagree": 0, "too_close_to_tell": 6}, "mean_difference": 0.41, "mean_absolute_difference_as_percent_of_the_mean_size": 30.8, "mean_absolute_difference_in_changes_between_members_as_percent_of_their_mean_size": 26.0}}}, {"quantity": "the change of work function, in eV", "methods_and_checks": ["Plane-wave PAW DFT in VASP 6.6.1, at 0 K with no vibrations. rev-vdW-DF2 relaxed the structures, and r²SCAN+rVV10, optB88-vdW and BEEF-vdW are single points on those. These calculations missed our marks against measured monolayers, as their changes of work function are off by 69 to 87%, mostly too negative, and their energies are unchecked. A second, harder search of 55 random layers found a packing over 0.1 eV lower for 3 of them, by up to 0.3 eV (16%). It moved their changes of work function, which depend strongly on the packing, by about 0.14 eV (12%) on average, and by up to 1.6 eV."], "members": [{"member": "R–COOH → RCOO* + ½ H₂", "rev-vdW-DF2": -1.0, "r²SCAN+rVV10": -1.04, "optB88-vdW": -0.95, "BEEF-vdW": -0.82}, {"member": "R–C≡CH → RCC* + ½ H₂", "rev-vdW-DF2": -1.73, "r²SCAN+rVV10": -1.76, "optB88-vdW": -1.68, "BEEF-vdW": -1.6}, {"member": "R–NH₂ → RNH₂*", "note": "Not every molecule has a bond to the face, going by distances.", "rev-vdW-DF2": -1.8, "r²SCAN+rVV10": -1.84, "optB88-vdW": -1.76, "BEEF-vdW": -1.72}, {"member": "R–OH → RO* + ½ H₂", "rev-vdW-DF2": -1.17, "r²SCAN+rVV10": -1.17, "optB88-vdW": -1.14, "BEEF-vdW": -1.0}, {"member": "R–PO(OH)₂ → RPO₃* + H₂", "note": "This layer is overcrowded: in rev-vdW-DF2 that of 3.94 per nm², at -1.54 eV a molecule, is lower even per area.", "rev-vdW-DF2": -0.04, "r²SCAN+rVV10": 0.06, "optB88-vdW": 0.02, "BEEF-vdW": 0.22}, {"member": "R–PO(OH)₂ → RPO₃H* + ½ H₂", "rev-vdW-DF2": -0.96, "r²SCAN+rVV10": -0.98, "optB88-vdW": -0.91, "BEEF-vdW": -0.78}, {"member": "R–SH → RS* + ½ H₂", "rev-vdW-DF2": -1.4, "r²SCAN+rVV10": -1.43, "optB88-vdW": -1.34, "BEEF-vdW": -1.23}, {"member": "R–SO₃H → RSO₃* + ½ H₂", "rev-vdW-DF2": -1.21, "r²SCAN+rVV10": -1.23, "optB88-vdW": -1.16, "BEEF-vdW": -1.01}], "agreement": {"margin": 0.3, "all methods": {"on_each_member's_sign": {"agree": 7, "disagree": 0, "too_close_to_tell": 1}, "on_each_pair's_order": {"agree": 19, "disagree": 0, "too_close_to_tell": 9}}, "r²SCAN+rVV10 against rev-vdW-DF2": {"on_each_member's_sign": {"agree": 7, "disagree": 0, "too_close_to_tell": 1}, "on_each_pair's_order": {"agree": 19, "disagree": 0, "too_close_to_tell": 9}, "mean_difference": -0.01, "mean_absolute_difference_as_percent_of_the_mean_size": 3.0, "mean_absolute_difference_in_changes_between_members_as_percent_of_their_mean_size": 7.0}, "optB88-vdW against rev-vdW-DF2": {"on_each_member's_sign": {"agree": 7, "disagree": 0, "too_close_to_tell": 1}, "on_each_pair's_order": {"agree": 19, "disagree": 0, "too_close_to_tell": 9}, "mean_difference": 0.0487, "mean_absolute_difference_as_percent_of_the_mean_size": 4.2, "mean_absolute_difference_in_changes_between_members_as_percent_of_their_mean_size": 1.8}, "BEEF-vdW against rev-vdW-DF2": {"on_each_member's_sign": {"agree": 7, "disagree": 0, "too_close_to_tell": 1}, "on_each_pair's_order": {"agree": 19, "disagree": 0, "too_close_to_tell": 9}, "mean_difference": 0.171, "mean_absolute_difference_as_percent_of_the_mean_size": 14.7, "mean_absolute_difference_in_changes_between_members_as_percent_of_their_mean_size": 9.5}}}]}